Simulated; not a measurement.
{"formula": "Zr2Co3Cu4", "space_group": "Fmmm", "property": "Bader charges", "method": {"name": "r²SCAN, with Bader's analysis of the density", "program": "our DFT code", "known_error": "In our tests on over 100 crystals, our DFT code's and VASP's mean charges of an element differed by 0.01 e in the median, and by about 0.3 e at most, in perchlorates, where our DFT code's match a calculation with all the electrons."}, "notes": ["A Bader charge is not an oxidation state: in a salt it's usually smaller, and in an alloy it also counts how the atoms share the space.", "Our own script averages the atoms' charges, and gives any maximum of the density on a bond between two like atoms of a non-metal or metalloid to those atoms.", "Electrons between the atoms, as in an electride, count as an atom's unless the density has a maximum there.", "The remaining notes are on the crystal's structure and ground state.", "r²SCAN can give a metal moments that are too large, or that the real one lacks, and can choose the wrong order."], "structure": {"cell": {"a": 4.674, "b": 8.236, "c": 12.566}, "sites": [["Zr", "8i", 0, 0, 0.3741], ["Co", "4a", 0, 0, 0], ["Co", "8e", 0.25, 0.25, 0], ["Cu", "16m", 0, 0.1627, 0.1739]], "relaxed_in": "r²SCAN", "starting_structure": "a guess, made by putting other elements into another crystal's structure, and relaxing or resizing it with learned potentials"}, "values": {"mean_charges_e": {"Zr": 1.59, "Co": -0.44, "Cu": -0.47}, "mean_basin_volumes_Å3": {"Zr": 13.4, "Co": 12.7, "Cu": 14.0}}, "ground_state": {"method": "r²SCAN", "program": "our DFT code", "energy_above_hull_meV_per_atom": 0, "magnetic_order": "ferromagnetic"}, "run_times": {"this_property": ["Our DFT code, r²SCAN single point with Bader charges (9 atoms, 768 k-points, spin-polarised): 60 s on 16 vCPUs (AMD EPYC)."]}}